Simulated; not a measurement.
{"series": "Cl at the Σ3 (112)[1-10] symmetric tilt boundary of bcc metals", "what_changes": "the host", "about": "These values are gathered from the members' own records, and the series may have further members that aren't given here. A pair of members is compared in the methods that have both. The methods disagree on it if two put it in opposite orders, each by more than any stated margin, and it's otherwise too close to tell if one is within that margin. Signs are counted likewise. A percentage is null where the mean size is within the margin. Agreement between methods doesn't show that they're right.", "quantities": [{"quantity": "segregation energy, in eV: the guest's lowest form at the boundary less its lowest in the bulk, so negative where it's bound", "methods_and_checks": ["r²SCAN relaxations, from a learned potential's search, with the other methods as single points on those structures, scaled to their own lattices. They're at 0 K, with one guest in a small periodic cell. In our tests on 14 cases in metals, twice the area moved the lowest segregation energy by 0.04 eV on average (6% of the mean size, and at most 0.20 eV), and the change in the work of separation by 0.05 eV on average (5% of the mean size, and at most 0.39 eV). Harder searches on other potentials found a form over 0.05 eV lower, in the bulk or at the boundary, in none of 40 random cases, and on the faces in 1 of 40. This sort missed its lab check, of segregation energies in metals. Differences between guests' enthalpies in one metal were off by 0.43 eV, or 139% of their measured size. The median of three of our higher-energy boundaries stood for a polycrystal. Ours is the lowest site's energy at 0 K, while a measurement is made hot, and averages over many sites."], "members": [{"member": "Mo", "r²SCAN": -0.63, "PBEsol": -0.5, "RPBE": -0.55}, {"member": "W", "r²SCAN": -0.87, "PBEsol": -0.7, "RPBE": -0.76}], "agreement": {"margin": 0.05, "all methods": {"on_each_member's_sign": {"agree": 2, "disagree": 0}, "on_each_pair's_order": {"agree": 1, "disagree": 0}}, "PBEsol against r²SCAN": {"on_each_member's_sign": {"agree": 2, "disagree": 0}, "on_each_pair's_order": {"agree": 1, "disagree": 0}, "mean_difference": 0.15, "mean_absolute_difference_as_percent_of_the_mean_size": 20.0, "mean_absolute_difference_in_changes_between_members_as_percent_of_their_mean_size": 16.7}, "RPBE against r²SCAN": {"on_each_member's_sign": {"agree": 2, "disagree": 0}, "on_each_pair's_order": {"agree": 1, "disagree": 0}, "mean_difference": 0.095, "mean_absolute_difference_as_percent_of_the_mean_size": 12.7, "mean_absolute_difference_in_changes_between_members_as_percent_of_their_mean_size": 12.5}}}, {"quantity": "change in the ideal work of separation, in eV for each guest, when the boundary is parted into two free faces, with the guest in its lowest form on or just under either face", "methods_and_checks": ["r²SCAN relaxations, from a learned potential's search, with the other methods as single points on those structures, scaled to their own lattices. They're at 0 K, with one guest in a small periodic cell. In our tests on 14 cases in metals, twice the area moved the lowest segregation energy by 0.04 eV on average (6% of the mean size, and at most 0.20 eV), and the change in the work of separation by 0.05 eV on average (5% of the mean size, and at most 0.39 eV). Harder searches on other potentials found a form over 0.05 eV lower, in the bulk or at the boundary, in none of 40 random cases, and on the faces in 1 of 40. This sort passed its lab check, of the sign of a guest's effect on cohesion in metals. Most of those measurements are loose, and the size of the change is unchecked."], "members": [{"member": "Mo", "r²SCAN": -6.02, "PBEsol": -5.46, "RPBE": -5.77}, {"member": "W", "r²SCAN": -7.1, "PBEsol": -6.42, "RPBE": -6.73}], "agreement": {"margin": 0.05, "all methods": {"on_each_member's_sign": {"agree": 2, "disagree": 0}, "on_each_pair's_order": {"agree": 1, "disagree": 0}}, "PBEsol against r²SCAN": {"on_each_member's_sign": {"agree": 2, "disagree": 0}, "on_each_pair's_order": {"agree": 1, "disagree": 0}, "mean_difference": 0.62, "mean_absolute_difference_as_percent_of_the_mean_size": 9.5, "mean_absolute_difference_in_changes_between_members_as_percent_of_their_mean_size": 11.1}, "RPBE against r²SCAN": {"on_each_member's_sign": {"agree": 2, "disagree": 0}, "on_each_pair's_order": {"agree": 1, "disagree": 0}, "mean_difference": 0.31, "mean_absolute_difference_as_percent_of_the_mean_size": 4.7, "mean_absolute_difference_in_changes_between_members_as_percent_of_their_mean_size": 11.1}}}]}